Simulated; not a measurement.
{"formula": "Rh4Zn3Si", "space_group": "R-3m", "property": "Bader charges", "method": {"name": "r²SCAN, with Bader's analysis of the density", "program": "our DFT code", "known_error": "In our tests on over 100 crystals, our DFT code's and VASP's mean charges of an element differed by 0.01 e in the median, and by about 0.3 e at most, in perchlorates, where our DFT code's match a calculation with all the electrons."}, "notes": ["Sites are numbered by element in the order of the structure's list, and are given only where an element's atoms differ by 0.05 e or more.", "A Bader charge is not an oxidation state: in a salt it's usually smaller, and in an alloy it also counts how the atoms share the space.", "Our own script averages the atoms' charges, and gives any maximum of the density on a bond between two like atoms of a non-metal or metalloid to those atoms.", "Electrons between the atoms, as in an electride, count as an atom's unless the density has a maximum there."], "caution": "The crystal's structure or ground state is in some doubt; see the notes after the results.", "structure": {"cell": {"a": 4.196, "c": 20.484}, "sites": [["Rh", "6c", 0, 0, 0.1293], ["Rh", "6c", 0, 0, 0.3806], ["Zn", "3a", 0, 0, 0], ["Zn", "6c", 0, 0, 0.2544], ["Si", "3b", 0, 0, 0.5]], "relaxed_in": "r²SCAN", "starting_structure": "a guess, made by putting other elements into another crystal's structure, and relaxing or resizing it with learned potentials"}, "values": {"mean_charges_e": {"Rh": -0.58, "Zn": 0.5, "Si": 0.84}, "charges_of_unlike_sites_e": {"Rh1": -0.55, "Rh2": -0.61}, "mean_basin_volumes_Å3": {"Rh": 15.8, "Zn": 10.2, "Si": 10.1}}, "ground_state": {"method": "r²SCAN", "program": "our DFT code", "energy_above_hull_meV_per_atom": 0, "magnetic_order": "none"}, "notes_on_the_results": {"notes": ["The remaining notes are on the crystal's structure and ground state.", "Learned potentials relaxed some other structures of this formula and put them higher, and DFT didn't calculate them, so one may still be lower."]}, "run_times": {"this_property": ["Our DFT code, r²SCAN single point with Bader charges (8 atoms, 864 k-points): 23 s on 4 vCPUs (AMD EPYC)."]}}